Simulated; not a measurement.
{"formula": "Gd2(CN2)3", "space_group": "R-3c", "property": "effective masses", "method": {"name": "r²SCAN without spin–orbit coupling or phonons, as the bare bands' conductivity masses, averaged over each edge's carriers at 300 K", "program": "The DFT code and BoltzTraP2 26.3.1"}, "notes": ["A carrier's mass is the harmonic mean over directions.", "The distance to the next band is the least at one k-point, among the states within 0.1 eV of the edge.", "Spin–orbit coupling on its heavy atoms can change the masses markedly.", "The moments are held in their order, which a real crystal may have lost at 300 K. Another order, even of nearly the same energy, can halve or double a heavy mass.", "Values are capped at 50 mₑ. A heavier mass is only rough, and the interpolation's noise can make it far too light.", "Coordinates of k are in the reciprocal axes of the conventional cell.", "The remaining notes are on the crystal's structure and ground state.", "The gap in r²SCAN is typically 20 to 30% too narrow, by our tests.", "r²SCAN can choose the wrong magnetic order, or give one to a crystal that really has none."], "caution": "Some of these results are doubtful; see the notes after them.", "values": {"electron_mass_mₑ": "over 50", "electron_masses_by_direction_mₑ": {"in the ab plane": "over 50", "along c": "over 50"}, "electron_density_of_states_mass_mₑ": 43, "effective_density_of_conduction_states_at_300_K_per_cm3": 7.1e+21, "conduction_bottom_at": "near k = (0.28, 0.28, 0)", "distance_to_the_next_conduction_band_of_its_spin_eV": 0.0, "hole_mass_mₑ": 3.1, "hole_masses_by_direction_mₑ": {"in the ab plane": 4.0, "along c": 2.1}, "hole_density_of_states_mass_mₑ": 9.4, "effective_density_of_valence_states_at_300_K_per_cm3": 7.2e+20, "valence_top_at": "zone-boundary point k = (0, 0.5, 1)", "distance_to_the_next_valence_band_of_its_spin_eV": 0.0}, "structure": {"cell": {"a": 6.569, "c": 29.904}, "sites": [["Gd", "12c", 0, 0, 0.1629], ["C", "18e", 0.2895, 0, 0.25], ["N", "36f", 0.0084, 0.4178, 0.9549]], "relaxed_in": "r²SCAN", "starting_structure": "a guess, made by putting other elements into another crystal's structure, and relaxing or resizing it with learned potentials"}, "ground_state": {"method": "r²SCAN", "program": "dft", "energy_above_hull_meV_per_atom": 22, "magnetic_order": "antiferromagnetic"}, "notes_on_the_results": {"notes": ["Electrons, whose edge lies at a point near k = (0.28, 0.28, 0): 87 mₑ in the ab plane and 60 along c, with a harmonic mean of 75. Their density-of-states mass, with all bands and valleys, is 43.1 mₑ. At the edge's own wavevector, the next band of its spin lies 0.01 eV higher. Among the states within 0.1 eV of the edge, that vertical distance falls to zero.", "HSE06 puts the conduction bottom near k = (0.25, 0, 1), so the electrons' masses may differ from these.", "HSE06 puts the valence top near k = (0.13, 0.44, 1), so the holes' masses may differ from these.", "The conduction bottom is probably gadolinium's empty 4f level, as it chiefly was in 161 of the 162 similar crystals with such heavy electrons whose edges we analysed. The electrons' masses then depend strongly on where that level falls, and in one repeat a second code's was nearly three times as heavy.", "The remaining notes are on the crystal's structure and ground state.", "The crystal lies 22 meV per atom above another structure of this formula, one built by analogy with a form of Sm₂C₃N₆, in space group C2/m."], "on_the_method": {"known_error": "We have no test on magnets or on bands as narrow as its electrons' and holes', whose masses depend strongly on the functional, and whose real carriers often hop as small polarons."}}, "run_times": {"this_property": ["r²SCAN single point with band energies, 7 runs (22 atoms, 108 k-points, spin-polarised): from 9 s (bands at 1 k-point) to 74 s (bands at 176 k-points) on 16 vCPUs, summing to 6.0 min.", "BoltzTraP2, band interpolation and Boltzmann transport (22 atoms, 42 bands, 497 irreducible k-points): 37 s on 4 vCPUs (AMD EPYC).", "Together these used 98 vCPU-minutes."]}}